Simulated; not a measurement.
{"series": "Adsorption of compounds of Al on bare hexagonal La₂O₃(0001), beyond DFT", "what_changes": "the ligands", "about": "These values are gathered from the members' own records, and the series may have further members that aren't given here. A pair of members is compared in the methods that have both. The methods disagree on it if two put it in opposite orders, each by more than any stated margin, and it's otherwise too close to tell if one is within that margin. Signs are counted likewise. A percentage is null where the mean size is within the margin. Agreement between methods doesn't show that they're right.", "quantities": [{"quantity": "adsorption energy, in eV", "methods_and_checks": ["Plane-wave PAW DFT, with one adsorbate in a periodic slab's cell. A learned potential proposed the poses, r²SCAN+rVV10 relaxed the best, and the other functionals took its lowest structure, which they relaxed again on metals and left as it was elsewhere, so another form may be lower in them. Each value is for the lowest structure found in which the adsorbate stays whole, counted from the clean slab and the free adsorbate, and is negative for binding. A member that reacted in every start, or in effect in its lowest structure, is missing. Reactions weren't searched for and no barrier was calculated, so a member with no remark on a lower product may be only metastable too. Members can also differ in their cell, as each one's coverage shows, and unlike surfaces in their slab's thickness and in how fully they're ended. The methods beyond DFT are single points on r²SCAN+rVV10's structures. The RPA takes the whole slab and PBEsol's orbitals, and rSE adds renormalised single excitations. A CCSD(T)-corrected value is RPA+rSE's on the slab, or failing that r²SCAN+rVV10's, plus CCSD(T)'s difference from it on a capped cluster."], "members": [{"member": "AlCl3", "note": "0.8 per nm²; Al bonded to the surface's O at 1.74 Å; counted from the monomer, though its vapour can be largely dimers; in r²SCAN+rVV10 its class is unchecked against measurements; in RPA+rSE its class is unchecked against measurements", "RPA+rSE": -3.34, "RPA": -3.38, "r²SCAN+rVV10": -3.59, "rev-vdW-DF2": -3.17, "RPBE-D3": -2.92, "HSE06-D3": -3.94, "ωB97M-V": -3.63}, {"member": "AlMe2Cl", "note": "0.8 per nm²; Al bonded to the surface's O at 1.79 Å; counted from the monomer, though its vapour can be largely dimers; in r²SCAN+rVV10 its class is unchecked against measurements; in RPA+rSE its class is unchecked against measurements", "RPA+rSE": -2.66, "RPA": -2.63, "r²SCAN+rVV10": -2.87, "rev-vdW-DF2": -2.46, "RPBE-D3": -2.26, "HSE06-D3": -3.17, "ωB97M-V": -2.9}, {"member": "AlMe3", "note": "0.8 per nm²; Al bonded to the surface's O at 1.81 Å; counted from the monomer, though its vapour can be largely dimers; in r²SCAN+rVV10 its class is unchecked against measurements; in RPA+rSE its class is unchecked against measurements", "RPA+rSE": -2.36, "RPA": -2.28, "r²SCAN+rVV10": -2.55, "rev-vdW-DF2": -2.15, "RPBE-D3": -1.95, "HSE06-D3": -2.81, "ωB97M-V": -2.56}], "agreement": {"margin": 0.05, "all methods": {"on_each_member's_sign": {"agree": 3, "disagree": 0}, "on_each_pair's_order": {"agree": 3, "disagree": 0}}, "RPA against RPA+rSE": {"on_each_member's_sign": {"agree": 3, "disagree": 0}, "on_each_pair's_order": {"agree": 3, "disagree": 0}, "mean_difference": 0.0233, "mean_absolute_difference_as_percent_of_the_mean_size": 1.8, "mean_absolute_difference_in_changes_between_members_as_percent_of_their_mean_size": 12.2}, "r²SCAN+rVV10 against RPA+rSE": {"on_each_member's_sign": {"agree": 3, "disagree": 0}, "on_each_pair's_order": {"agree": 3, "disagree": 0}, "mean_difference": -0.217, "mean_absolute_difference_as_percent_of_the_mean_size": 7.8, "mean_absolute_difference_in_changes_between_members_as_percent_of_their_mean_size": 6.1}, "rev-vdW-DF2 against RPA+rSE": {"on_each_member's_sign": {"agree": 3, "disagree": 0}, "on_each_pair's_order": {"agree": 3, "disagree": 0}, "mean_difference": 0.193, "mean_absolute_difference_as_percent_of_the_mean_size": 6.9, "mean_absolute_difference_in_changes_between_members_as_percent_of_their_mean_size": 4.1}, "RPBE-D3 against RPA+rSE": {"on_each_member's_sign": {"agree": 3, "disagree": 0}, "on_each_pair's_order": {"agree": 3, "disagree": 0}, "mean_difference": 0.41, "mean_absolute_difference_as_percent_of_the_mean_size": 14.7, "mean_absolute_difference_in_changes_between_members_as_percent_of_their_mean_size": 2.0}, "HSE06-D3 against RPA+rSE": {"on_each_member's_sign": {"agree": 3, "disagree": 0}, "on_each_pair's_order": {"agree": 3, "disagree": 0}, "mean_difference": -0.52, "mean_absolute_difference_as_percent_of_the_mean_size": 18.7, "mean_absolute_difference_in_changes_between_members_as_percent_of_their_mean_size": 15.3}, "ωB97M-V against RPA+rSE": {"on_each_member's_sign": {"agree": 3, "disagree": 0}, "on_each_pair's_order": {"agree": 3, "disagree": 0}, "mean_difference": -0.243, "mean_absolute_difference_as_percent_of_the_mean_size": 8.7, "mean_absolute_difference_in_changes_between_members_as_percent_of_their_mean_size": 9.2}}}]}